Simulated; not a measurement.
{"formula": "Sr2CmSbO6", "space_group": "P2_1/c", "property": "magnetic ground state among collinear orders", "method": {"name": "r²SCAN", "program": "dft", "known_error": "On compounds of Ce, Yb and the actinides in our tests, it told rightly whether a magnet has a net moment or is an antiferromagnet in 29 of 41, and gave moments to 30 of 43 that have no magnetic order."}, "notes": ["The moments are spins alone, and a site's is that within a sphere whose radius is about 0.4 of its atom's shortest bond.", "The values with spin–orbit coupling rest on a further run, with no atom moved and the spins started along c. All the others leave it out.", "Nearly all the compounds of Cm from which the hull is built are copies of like elements' compounds, so a missing competing phase is likelier than usual.", "The gap in r²SCAN is typically 20 to 30% too narrow, by our tests.", "With spin–orbit coupling a gap in r²SCAN is usually too narrow, so it needn't be nearer the real one than the gap without."], "caution": "Some of these results are doubtful; see the notes after them.", "structure": {"cell": {"a": 5.87, "b": 5.973, "c": 10.184, "beta": 124.86}, "sites": [["Sr", "4e", 0.2606, 0.0406, 0.7502], ["Cm", "2a", 0, 0, 0], ["Sb", "2d", 0.5, 0, 0.5], ["O", "4e", 0.1825, 0.0292, 0.2701], ["O", "4e", 0.272, 0.6912, 0.0441], ["O", "4e", 0.3627, 0.2274, 0.0494]], "relaxed_in": "r²SCAN", "starting_structure": "a guess, made by putting other elements into another crystal's structure, with its cell estimated from like compounds, by learned potentials and a fit to DFT's volumes"}, "values": {"magnetic_order": "antiferromagnetic", "kind_of_order_is_decided_in_this_method": true, "net_moment_μB_per_formula_unit": 0.0, "site_moments_μB": {"Cm": [6.33, -6.33]}, "with_spin_orbit": {"sizes_of_spin_moments_μB": {"Cm": 6.15}}, "without_it_on_the_same_k_points": {"sizes_of_spin_moments_μB": {"Cm": 6.33}}, "list_of_orders": [{"order": "spins opposed in all of the Cm–Cm pairs at 5.87 Å, half at 5.90 Å, half at 5.93 Å and all at 5.97 Å", "energy_meV_per_magnetic_atom": -1.4}, {"order": "the ground state's order (spins opposed in none of the Cm–Cm pairs at 5.87 Å, all at 5.90 Å, all at 5.93 Å and none at 5.97 Å)", "energy_meV_per_magnetic_atom": -1.3}, {"order": "spins opposed in none of the Cm–Cm pairs at 5.87 Å, half at 5.90 Å, half at 5.93 Å and all at 5.97 Å", "energy_meV_per_magnetic_atom": -1.2}, {"order": "spins opposed in all of the Cm–Cm pairs at 5.87 Å, all at 5.90 Å, none at 5.93 Å and none at 5.97 Å", "energy_meV_per_magnetic_atom": -1.0}, {"order": "parallel spins", "energy_meV_per_magnetic_atom": 0}]}, "ground_state": {"method": "r²SCAN", "program": "dft", "energy_above_hull_meV_per_atom": 0}, "notes_on_the_results": {"notes": ["By their coarse meshes of k-points, the list's energies can be several meV off.", "Spins are parallel out to 5.87 Å, and opposed in all of the Cm–Cm pairs at 5.90 Å and in all at 5.93 Å. The spins form alternating (001) layers, 4.2 Å apart.", "This is the lowest state found from eight collinear starts. The list's distances and energies, per Cm, are from rougher runs with fewer k-points, on the structure relaxed from parallel spins. With the full k-points, and relaxed only where that promised a gain, this state lies 1.3 meV per Cm below parallel spins. Relaxing this order promised next to no gain, so its structure is the one to which the parallel start relaxed. The order that is lowest in the list has no final run to set against this one, so the pattern of the opposed spins is in doubt. The list leaves out further states, from −0.9 up."]}}